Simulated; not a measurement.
{"property": "segregation of a dopant, solute or vacancy to a planar fault", "host": "Mo", "host_structure": "bcc", "fault": "coherent twin boundary on (1 1 2)", "guest": "In on a site of Mo", "series": ["Guests on sites of Mo at the coherent twin boundary on (1 1 2) in bcc Mo"], "definition": "A segregation energy is that of the cell with the guest at a site, less that with it at the reference, 9.0 Å from the fault's middle. A negative one means that the fault binds the guest. The crystal is mirrored across the boundary.", "method": "r²SCAN, with plane waves and PAW, in a fixed periodic cell of 168 sites, in which the faults lie 18 Å apart and the guest 8.9 Å from its images. The learned potential PET-MAD, which knows no charge, relaxed 15 starts, with the guest or its neighbours pushed off each site. r²SCAN relaxed every atom, from each ideal site, keeping each start's symmetry, with each grain's centre held sideways, and also the joint centre of the two twin planes. The plane waves faded out smoothly about a cutoff of 450 eV, with Gaussian smearing of 0.2 eV, and energies are taken to zero width. It was relaxed on 4×4×1 k-points, and its energy is on 7×7×2. The DFT code's search for lower electronic states ran on each final structure, on the coarser mesh, and included magnetic ones. PBEsol and RPBE repeated the main sites as single points on r²SCAN's structures, at 300 and 300 eV. The structures were scaled by 0.993 for PBEsol and 1.008 for RPBE, which brings the pure host to that functional's own volume. There is no spin–orbit coupling, and no vibration or temperature. Neighbours are listed out to 3.33 Å, or to 1.22 times the nearest one's distance if that is more.", "known_errors": "These segregation energies haven't been checked against measurements. Wider or longer cells, or denser k-meshes, moved the energies of ten substitutional solutes in nonmagnetic elemental metals by 0.005 eV (5%) on average, and at most by 0.02. Larger cells weren't tried in compounds. A search with three times the starts and no symmetry changed one of 13 cases drawn at random, none of them an interstitial, by over 0.01 eV. That was Ni in TiN, by 0.06, which can leave its site in several directions. A metal's expansion is an estimate, corrected by the finer mesh's stress and a guessed stiffness, and can differ by 0.05 Å from its relaxed structure's.", "segregation_energy_on_the_site_nearest_the_fault's_middle_eV": {"r2SCAN": -0.197, "PBEsol": -0.176, "RPBE": -0.184}, "agreement": "The methods agree on the sign. They span 0.021, or 11% of their mean size.", "lowest_site_near_the_fault": {"height_ang": -1.36, "segregation_energy_eV": {"r2SCAN": -0.2, "PBEsol": -0.183, "RPBE": -0.182}}, "sites": [{"height_ang": 0.0, "segregation_energy_eV": {"r2SCAN": -0.197, "PBEsol": -0.176, "RPBE": -0.184}, "r2SCAN": {"without_the_guest": {"neighbours_ang": "2 Mo at 2.729, 2 Mo at 2.762, 4 Mo at 2.767, 4 Mo at 3.171, 2 Mo at 3.186", "bader_charge_e": 0.0}, "neighbours_ang": "1 Mo at 2.806, 2 Mo at 2.814, 4 Mo at 2.845, 1 Mo at 2.867, 4 Mo at 3.125, 2 Mo at 3.220", "move_off_the_site_ang": 0.06, "bader_charge_e": -0.09, "segregation_on_the_coarser_mesh_eV": -0.205}}, {"height_ang": -1.36, "segregation_energy_eV": {"r2SCAN": -0.2, "PBEsol": -0.183, "RPBE": -0.182}, "r2SCAN": {"without_the_guest": {"neighbours_ang": "1 Mo at 2.698, 3 Mo at 2.711, 2 Mo at 2.729, 2 Mo at 2.767, 1 Mo at 3.130, 2 Mo at 3.143, 2 Mo at 3.171", "bader_charge_e": -0.02}, "neighbours_ang": "1 Mo at 2.745, 2 Mo at 2.785, 2 Mo at 2.809, 1 Mo at 2.840, 2 Mo at 2.849, 1 Mo at 3.099, 2 Mo at 3.130, 2 Mo at 3.141", "move_off_the_site_ang": 0.05, "bader_charge_e": -0.1, "segregation_on_the_coarser_mesh_eV": -0.22}}, {"height_ang": -2.61, "segregation_energy_eV": {"r2SCAN": 0.033}, "r2SCAN": {"without_the_guest": {"neighbours_ang": "2 Mo at 2.711, 1 Mo at 2.719, 2 Mo at 2.729, 2 Mo at 2.734, 1 Mo at 2.762, 4 Mo at 3.143, 1 Mo at 3.150, 1 Mo at 3.186", "bader_charge_e": 0.01}, "neighbours_ang": "2 Mo at 2.795, 1 Mo at 2.800, 1 Mo at 2.811, 4 Mo at 2.820, 2 Mo at 3.104, 2 Mo at 3.127, 1 Mo at 3.157, 1 Mo at 3.175", "move_off_the_site_ang": 0.02, "bader_charge_e": -0.08, "segregation_on_the_coarser_mesh_eV": 0.013}}, {"height_ang": -7.75, "segregation_energy_eV": {"r2SCAN": 0.019}, "r2SCAN": {"without_the_guest": {"neighbours_ang": "7 Mo at 2.728, 1 Mo at 2.735, 6 Mo at 3.150", "bader_charge_e": 0.0}, "neighbours_ang": "4 Mo at 2.806, 4 Mo at 2.809, 5 Mo at 3.131, 1 Mo at 3.136", "move_off_the_site_ang": 0.01, "bader_charge_e": -0.07, "segregation_on_the_coarser_mesh_eV": 0.007}}, {"height_ang": -9.04, "role": "the reference", "stands_at_eV": 0.0, "r2SCAN": {"without_the_guest": {"neighbours_ang": "8 Mo at 2.728, 6 Mo at 3.150", "bader_charge_e": 0.0}, "neighbours_ang": "8 Mo at 2.806, 4 Mo at 3.129, 2 Mo at 3.137", "move_off_the_site_ang": 0.0, "bader_charge_e": -0.07}}], "relaxation_volume_at_the_reference_from_the_cell's_pressure_r2SCAN_ang3": 4.0, "clean_fault_r2SCAN": {"energy_mJ_per_m2": 637, "expansion_along_the_normal_ang": 0.07, "volume_for_each_site_ang3": 15.7}, "perfect_crystal_r2SCAN": {"space_group": "Im-3m (229)", "unstrained_cell_to_which_the_indices_refer": {"a_ang": 3.151, "b_ang": 3.151, "c_ang": 3.151, "alpha": 90.0, "beta": 90.0, "gamma": 90.0}, "bulk_modulus_at_fixed_shape_and_sites_GPa": 272}, "structures_r2SCAN": {"about": "The atoms are those nearest the guest, in Å from it, with z along the fault's normal.", "cell_ang": [[0.0, -8.912, 0.0], [8.186, 4.456, 0.0], [0.0, 0.0, 36.151]], "at_a_height_of_0.0_ang": ["In 0.000 0.000 0.000", "Mo -2.806 0.000 0.000", "Mo -0.852 0.000 -2.682", "Mo -0.852 0.000 2.682", "Mo 1.009 -2.271 -1.387", "Mo 1.009 -2.271 1.387", "Mo 1.009 2.271 -1.387", "Mo 1.009 2.271 1.387", "Mo 2.867 0.000 0.000", "Mo -1.742 2.215 -1.352", "Mo -1.742 2.215 1.352", "Mo -1.742 -2.215 -1.352", "Mo -1.742 -2.215 1.352", "Mo 1.874 0.000 -2.619", "Mo 1.874 0.000 2.619", "Mo -3.588 0.000 -2.623", "Mo -3.588 0.000 2.623", "Mo 0.063 4.456 0.000", "Mo 0.078 -2.237 -3.921", "Mo 0.078 -2.237 3.921", "Mo 0.078 2.237 -3.921", "Mo 0.078 2.237 3.921", "Mo 3.717 -2.220 -1.367", "Mo 3.717 -2.220 1.367", "Mo 3.717 2.220 -1.367", "Mo 3.717 2.220 1.367"], "at_the_reference": ["In 0.000 0.000 0.000", "Mo 2.804 0.000 -0.005", "Mo -2.804 0.000 0.005", "Mo -0.928 0.000 -2.649", "Mo 0.928 0.000 2.649", "Mo -0.936 2.293 1.325", "Mo 0.936 2.293 -1.325", "Mo -0.936 -2.293 1.325", "Mo 0.936 -2.293 -1.325", "Mo -1.810 2.208 -1.280", "Mo 1.810 2.208 1.280", "Mo -1.810 -2.208 -1.280", "Mo 1.810 -2.208 1.280", "Mo -1.805 0.000 2.565", "Mo 1.805 0.000 -2.565", "Mo 0.000 -4.456 0.000", "Mo -3.643 -2.230 1.297", "Mo 3.643 2.230 -1.297", "Mo -3.643 2.230 1.297", "Mo 3.643 -2.230 -1.297", "Mo 3.653 0.000 2.584", "Mo -3.653 0.000 -2.584", "Mo 0.003 2.238 3.882", "Mo -0.003 2.238 -3.882", "Mo 0.003 -2.238 3.882", "Mo -0.003 -2.238 -3.882"]}, "run_times": ["r²SCAN relaxation of the perfect crystal, in the DFT code (1 atoms): 13 s on 8 vCPUs (AMD EPYC).", "a search of a boundary's structures on the learned potential PET-MAD (28 atoms): 36 s on 16 vCPUs (Intel Xeon).", "r²SCAN relaxation of a fault, with single points of it and of the perfect crystal, in the DFT code, in which at least one calculation stopped for want of memory (28 atoms): 1,728 s on 16 vCPUs (AMD EPYC).", "a search of a guest's sites and forms on the learned potential PET-MAD (168 atoms): 69 s on 16 vCPUs (AMD EPYC).", "r²SCAN runs of the wide cell without a guest, in the DFT code, 2 runs (168 atoms): 219 to 1,948 s each on 16 vCPUs (AMD EPYC).", "r²SCAN relaxation and single point of a guest at one site, in the DFT code, 5 runs (168 atoms): 1,236 to 2,295 s each on 32 vCPUs (AMD EPYC).", "PBEsol search for the perfect crystal's volume, in the DFT code (1 atoms): 5 s on 8 vCPUs (AMD EPYC).", "PBEsol single points on r²SCAN's structures, in the DFT code, 3 runs (168 atoms): 776 to 1,440 s each on 16 vCPUs (AMD EPYC).", "RPBE search for the perfect crystal's volume, in the DFT code (1 atoms): 6 s on 8 vCPUs (AMD EPYC).", "RPBE single points on r²SCAN's structures, in the DFT code, 3 runs (168 atoms): 1,254 to 1,449 s each on 16 vCPUs (AMD EPYC, Intel Xeon)."]}